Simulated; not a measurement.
{"formula": "HfV2Ru5B2", "space_group": "P4/mbm", "property": "plasma frequency and Fermi velocity", "method": {"name": "r²SCAN", "program": "The DFT code and BoltzTraP2 26.3.1", "known_error": "In our tests on 28 metals, its plasma frequencies missed the measured ones by 13% in the median and were mostly too high, most of all in the magnets Fe and FeSn, at 1.7 and 2.6 times the measured."}, "notes": ["BoltzTraP2 interpolated the bands from 352 irreducible k-points. The sums over the Fermi surface are at 300 K, without spin–orbit coupling. The plasma frequency is Drude's, unscreened. All electrons are taken to have one mean free path λ, which isn't calculated. Correlations that make electrons heavier are left out.", "These are the figures of the magnetic order that is given, and can change much with that order.", "The remaining notes are on the crystal's structure and ground state.", "r²SCAN can give a metal moments that are too large, or that the real one lacks, and can choose the wrong order."], "caution": "The crystal's structure or ground state is in some doubt; see the notes after the results.", "structure": {"cell": {"a": 9.29, "c": 2.985}, "sites": [["Hf", "2a", 0, 0, 0], ["V", "4g", 0.1773, 0.6773, 0], ["Ru", "2c", 0, 0.5, 0.5], ["Ru", "8j", 0.0757, 0.2195, 0.5], ["B", "4g", 0.3784, 0.8784, 0]], "relaxed_in": "r²SCAN", "starting_structure": "a guess, made by putting other elements into a known structure and scaling its cell"}, "values": {"plasma_frequency_eV": 2.36, "rms_fermi_velocity_1e5_m_per_s": 3.28, "resistivity_times_mean_free_path_1e-16_ohm_m2": 30.7, "lowest_plasma_frequency_eV": 1.37, "highest_plasma_frequency_eV": 3.59, "resistivity_times_mean_free_path_along_best_axis_1e-16_ohm_m2": 13.4, "resistivity_times_mean_free_path_along_worst_axis_1e-16_ohm_m2": 85.4}, "ground_state": {"method": "r²SCAN", "program": "dft", "energy_above_hull_meV_per_atom": 205, "magnetic_order": "antiferromagnetic", "kind_of_order_is_decided_in_this_method": false}, "notes_on_the_results": {"notes": ["The plasma frequency is 1.37 eV in the ab plane and 3.59 along c, with a root mean square of 2.36. On their own k-mesh, these sums have 0.25 states per eV and atom at the Fermi level.", "The resistivity times λ is 85.4 × 10⁻¹⁶ Ω m² in the ab plane and 13.4 along c, with a harmonic mean of 30.7.", "The remaining notes are on the crystal's structure and ground state.", "The magnetic order is undecided, since the lowest states are too close to rank with confidence."]}, "run_times": {"this_property": ["r²SCAN single point with band energies, 5 runs (20 atoms, 352 k-points, spin-polarised): from 75 s (bands at 65 k-points) to 3.8 min (bands at 320 k-points) on 16 vCPUs, summing to 11 min.", "BoltzTraP2, band interpolation and Boltzmann transport, 3 runs (20 atoms): from 3 s (22 bands, 65 irreducible k-points) to 6 s (24 bands, 352 irreducible k-points) on 4 vCPUs (AMD EPYC), summing to 13 s.", "Together these used 3.0 vCPU-hours."]}}